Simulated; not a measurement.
{"property": "local vibrational modes of a defect", "host": "zinc-blende BAs", "formula": "BAs", "defect": "C on a site of As paired with Si on a site of B", "symbol": "C_As–Si_B", "charge": "0", "space_group_of_the_host": "F-43m", "series": ["Local modes of C on a site of As paired with another defect, in zinc-blende BAs", "Local modes of C_As–Si_B in zinc-blende BAs, by charge", "Local modes of C_As–Si_B(0) across hosts"], "method": "Every value is calculated by DFT, and not measured, in the plane-wave PAW program VASP 6.6.1, and is in the meta-GGA r²SCAN unless it's under another method's name. The cell has 64 sites, on the lattice of r²SCAN in our DFT code, with a shifted 2×2×2 k-mesh, a cutoff of 500 eV and the PAW files As_GW, B_GW, C_GW_new and Si. Each run began with a rough one in PBEsol. The form and spin that it starts from were the lowest at this charge in HSE06, in a search of many sites, shapes and spins in our DFT code, on an earlier build, in which this charge is stable for some Fermi levels. That leaves out states whose carrier spreads into the host's bands. Such a search misses a lower form in about 4% of cases. r²SCAN relaxed that start, and moved each light atom (C#1 and Si#2) by ±0.02 Å along three axes. The other force constants began as the perfect supercell's in r²SCAN, with guessed springs for new bonds. Those that a local mode needs were then calculated, by further moves along it, until at least 95% of it lay along calculated moves. That analysis is by our own code. To compare methods, r²SCAN, the screened hybrid HSE06 and the GGAs PBEsol and RPBE were each set to relax the defect in a cell of 64 sites with one k-point, and to move it there along the highest of those modes, up to three (only the highest of a degenerate set), allowing for a small change in their shape. All keep that one lattice. Each method's own would change its values. There is no dispersion term, spin–orbit coupling, temperature or zero-point expansion of the lattice.", "lab_check": "For modes of heavier atoms, r²SCAN passed a check against 45 measured lines in semiconductors, with none in an oxide. It found no mode for one. Its harmonic values of the rest were 2.0% off on average and 9% at worst, and its changes between defects in one host were 8% off, with the right sign in 269 of the 270 that were over 3%. HSE06 was about 2% off, and PBEsol and RPBE 3 to 4% too low. Over both H and heavier atoms, 45 isotope shifts were 4.6% off. Most of the measured lines were read in abstracts, reviews and tables, and no mode in a gap of the host's bands was among them.", "known_error": "No larger cell was tried in this host. In silicon, a cell of this size with this k-mesh mostly gave wavenumbers up to 3% lower than one of 216 sites, and another structure for H beside Pt or Ag. Harder PAW files at 950 eV changed 115 defects' modes by 0.5% on average and 7% at most. Moving every atom changed three defects' by at most 0.2%. A mode near a band's edge can count as local in one cell and not in another, and one can be missed if it's weakly localised, above all in a gap, or if it lies mostly on a displaced neighbour. Under 1,000 cm⁻¹ HSE06's values, which come from its forces, are now and then rough. ", "definitions": "A local mode here lies outside the perfect crystal's phonon bands (over 1% above their top, or in a gap and 2.5% clear of them), and has at least 30% of its kinetic energy on the light atoms and their neighbours. The defect's other atoms may have modes of their own, which are given apart, and only where they were calculated and lie over 2% above the bands. The point group is that of the atoms within about 3 Å of the defect, to 0.05 Å. Modes that it makes degenerate are given as one, at their mean, since the cell's shape and its k-points can split them, and can lower the point group too. Wavenumbers are harmonic unless they're called anharmonic, and are for each element's commonest isotope. Whether a mode shows in infrared absorption or Raman scattering isn't calculated. A light atom's force constants and own wavenumbers are with every other atom held, along its three principal axes, and aren't lines of a spectrum. Its quartiles are those of the wavenumbers among which its kinetic energy along that axis is shared once all atoms move. Inside the host's bands these are rough, since they rest mostly on the perfect crystal's force constants, and are no sharp lines. A small v is a vacancy.", "notes": ["PBEsol has no value for a mode that may mix strongly with others in that method, or that it found unstable.", "RPBE has no value for a mode that may mix strongly with others in that method, or that it found unstable."], "structure_in_r²SCAN": {"shape": "One C lies on a 4-fold site of As, with 3 B at 1.72 Å and 1 Si at 1.89 Å. One Si lies 0.36 Å from a 4-fold site of B, with 1 C at 1.89 Å, 3 As at 2.33 Å and 3 B at 2.88 Å. Those two atoms are 1.89 Å apart.", "point_group": "C3v", "atoms_Å": {"C#1": "0.000 0.000 0.000", "Si#2": "1.094 1.094 -1.094", "B#3": "-0.944 1.091 0.944", "B#4": "-0.944 -0.944 -1.091", "B#5": "1.091 -0.944 0.944", "As#6": "0.015 2.555 -2.555", "As#7": "2.555 0.015 -2.554", "As#8": "2.555 2.554 -0.015", "B#9": "3.670 -1.093 3.461", "B#10": "3.670 -3.461 1.093", "B#11": "-1.093 3.669 3.460", "B#12": "1.297 -3.462 3.461", "B#13": "-3.460 3.669 1.093"}, "largest_force_left_eV/Å": 0.006}, "electrons_in_r²SCAN": {"net_spin_μB": 0, "least_gap_within_one_spin_at_the_k_point_eV": 2.15, "energies_of_other_net_spins_above_it_unrelaxed_with_64_sites_and_one_k_point_eV": {"2 μB": 2.1}}, "top_of_the_host's_phonon_bands_in_r²SCAN": "732 cm⁻¹, from the force constants of a perfect cell of 216 sites. Those lack the long-range field of the longest longitudinal optical waves, which may lie higher, or in a gap. Without that field a gap among the optical bands can also close, and a mode in it then isn't listed.", "local_modes": [{"r²SCAN_wavenumber_cm⁻¹": 797, "degeneracy": 1, "lies": "9% above the host's phonon bands", "shares_of_its_kinetic_energy": {"C#1": 0.68, "Si#2": 0.07, "B#4": 0.07, "B#3": 0.07, "B#5": 0.07}, "moves_for_a_longest_of_1": {"C#1": "-0.58 -0.58 0.57", "Si#2": "0.13 0.13 -0.13", "B#3": "0.22 0.16 -0.21", "B#4": "0.22 0.22 -0.16", "B#5": "0.16 0.21 -0.21", "B#12": "0.06 0.00 0.00"}, "changes_of_bonds_with_those_moves": {"C#1–B#3": -0.4, "C#1–B#4": -0.41, "C#1–B#5": -0.39, "C#1–Si#2": 1.22, "Si#2–As#8": -0.1, "Si#2–As#7": -0.1, "Si#2–As#6": -0.11, "Si#2–B#3": -0.13, "Si#2–B#4": -0.13, "Si#2–B#5": -0.12}, "direction_of_C#1's_move": "0° from a ⟨111⟩ direction", "isotopes_in_r²SCAN": [{"change": "¹³C in place of ¹²C at C#1", "wavenumber_cm⁻¹": 776, "shift_cm⁻¹": -20.7}, {"change": "³⁰Si in place of ²⁸Si at Si#2", "wavenumber_cm⁻¹": 795, "shift_cm⁻¹": -1.9}], "by_method_with_64_sites_and_one_k_point_cm⁻¹": {"r²SCAN": 768, "HSE06": 781, "PBEsol": 744, "RPBE": 756}, "methods'_range_as_%_of_their_mean": 4.8}, {"r²SCAN_wavenumber_cm⁻¹": 746, "degeneracy": 2, "split_in_this_cell_into_cm⁻¹": [746, 746], "lies": "2% above the host's phonon bands, but so near them that the longest longitudinal optical waves, which the cell lacks, may reach it", "shares_of_its_kinetic_energy": {"C#1": 0.45, "B#4": 0.12, "B#3": 0.12, "B#5": 0.12}, "isotopes_in_r²SCAN": [{"change": "¹³C in place of ¹²C at C#1", "no_value": "It then mixes with other modes, or no longer counts as local."}], "by_method_with_64_sites_and_one_k_point_cm⁻¹": {"r²SCAN": 767, "HSE06": 794, "PBEsol": 784, "RPBE": 784}, "methods'_range_as_%_of_their_mean": 3.5}, {"r²SCAN_wavenumber_cm⁻¹": 597, "degeneracy": 2, "split_in_this_cell_into_cm⁻¹": [597, 596], "lies": "in the gap between the host's phonon bands, from 324 to 615 cm⁻¹", "motion": "It's mostly a motion of other atoms, with under a tenth of its kinetic energy on C#1 and Si#2.", "shares_of_its_kinetic_energy": {"B#5": 0.14, "B#4": 0.13, "B#3": 0.13, "B#12": 0.05, "B#13": 0.04, "B#10": 0.04, "B#9": 0.03, "B#11": 0.02}, "by_method_with_64_sites_and_one_k_point_cm⁻¹": {"r²SCAN": 590, "HSE06": 602}, "methods'_range_as_%_of_their_mean": 2.1}, {"r²SCAN_wavenumber_cm⁻¹": 586, "degeneracy": 2, "split_in_this_cell_into_cm⁻¹": [586, 586], "lies": "in the gap between the host's phonon bands, from 324 to 615 cm⁻¹", "motion": "It's mostly a motion of other atoms, with under a tenth of its kinetic energy on C#1 and Si#2.", "shares_of_its_kinetic_energy": {"B#5": 0.15, "B#3": 0.14, "B#4": 0.14, "B#13": 0.07, "B#11": 0.05, "B#9": 0.05, "B#10": 0.04}}, {"r²SCAN_wavenumber_cm⁻¹": 582, "degeneracy": 1, "lies": "in the gap between the host's phonon bands, from 324 to 615 cm⁻¹", "shares_of_its_kinetic_energy": {"B#4": 0.22, "B#3": 0.22, "B#5": 0.19, "Si#2": 0.1, "C#1": 0.06}, "moves_for_a_longest_of_1": {"C#1": "-0.31 -0.28 0.27", "Si#2": "0.25 0.24 -0.24", "B#3": "-0.40 -0.87 0.27", "B#4": "-0.41 -0.27 0.87", "B#5": "-0.76 -0.35 0.36", "B#9": "0.04 0.08 0.05", "B#10": "0.05 -0.04 -0.08", "B#11": "0.12 0.07 0.10", "B#12": "0.05 0.11 -0.10", "B#13": "-0.07 0.04 -0.07"}, "changes_of_bonds_with_those_moves": {"C#1–B#3": -0.32, "C#1–B#4": -0.33, "C#1–B#5": -0.21, "C#1–Si#2": 0.92, "Si#2–As#8": -0.22, "Si#2–As#7": -0.21, "Si#2–As#6": -0.21, "Si#2–B#3": 0.82, "Si#2–B#4": 0.83, "Si#2–B#5": 0.84}, "isotopes_in_r²SCAN": [{"change": "¹³C in place of ¹²C at C#1", "wavenumber_cm⁻¹": 581, "shift_cm⁻¹": -1.6}, {"change": "³⁰Si in place of ²⁸Si at Si#2", "wavenumber_cm⁻¹": 580, "shift_cm⁻¹": -2.0}]}, {"r²SCAN_wavenumber_cm⁻¹": 556, "degeneracy": 1, "lies": "in the gap between the host's phonon bands, from 324 to 615 cm⁻¹", "motion": "It's mostly a motion of other atoms, with under a tenth of its kinetic energy on C#1 and Si#2.", "shares_of_its_kinetic_energy": {"B#4": 0.29, "B#3": 0.29, "B#5": 0.29}, "moves_for_a_longest_of_1": {"B#3": "-0.71 -0.01 -0.70", "B#4": "0.71 -0.70 -0.01", "B#5": "0.00 0.70 0.70", "B#9": "-0.09 -0.06 -0.10", "B#10": "0.08 -0.09 -0.06", "B#11": "0.07 0.09 0.10", "B#13": "0.10 -0.10 0.06"}}, {"r²SCAN_wavenumber_cm⁻¹": 459, "degeneracy": 2, "split_in_this_cell_into_cm⁻¹": [459, 459], "lies": "in the gap between the host's phonon bands, from 324 to 615 cm⁻¹", "shares_of_its_kinetic_energy": {"Si#2": 0.54, "C#1": 0.1, "B#4": 0.07, "B#3": 0.07, "B#5": 0.07, "As#6": 0.04, "As#7": 0.04, "As#8": 0.04}, "isotopes_in_r²SCAN": [{"change": "¹³C in place of ¹²C at C#1", "wavenumber_cm⁻¹": 457, "shift_cm⁻¹": -1.7}, {"change": "³⁰Si in place of ²⁸Si at Si#2", "wavenumber_cm⁻¹": 451, "shift_cm⁻¹": -7.6}]}, {"r²SCAN_wavenumber_cm⁻¹": 417, "degeneracy": 2, "split_in_this_cell_into_cm⁻¹": [417, 417], "lies": "in the gap between the host's phonon bands, from 324 to 615 cm⁻¹", "shares_of_its_kinetic_energy": {"C#1": 0.25, "Si#2": 0.24, "B#3": 0.1, "B#5": 0.1, "B#4": 0.1, "As#6": 0.03, "As#7": 0.03, "As#8": 0.03}, "isotopes_in_r²SCAN": [{"change": "¹³C in place of ¹²C at C#1", "wavenumber_cm⁻¹": 413, "shift_cm⁻¹": -4.5}, {"change": "³⁰Si in place of ²⁸Si at Si#2", "wavenumber_cm⁻¹": 413, "shift_cm⁻¹": -4.2}]}, {"r²SCAN_wavenumber_cm⁻¹": 384, "degeneracy": 1, "lies": "in the gap between the host's phonon bands, from 324 to 615 cm⁻¹", "motion": "It's shared by C#1 and Si#2.", "shares_of_its_kinetic_energy": {"Si#2": 0.48, "C#1": 0.14, "As#6": 0.07, "As#7": 0.07, "As#8": 0.07}, "moves_for_a_longest_of_1": {"C#1": "-0.49 -0.46 0.46", "Si#2": "-0.59 -0.57 0.57", "B#3": "-0.22 -0.08 0.20", "B#4": "-0.22 -0.20 0.08", "B#5": "-0.10 -0.19 0.19", "As#6": "-0.07 0.16 -0.16", "As#7": "0.16 -0.07 -0.16", "As#8": "0.16 0.16 0.07"}, "changes_of_bonds_with_those_moves": {"C#1–Si#2": -0.19, "Si#2–As#8": 0.7, "Si#2–As#7": 0.7, "Si#2–As#6": 0.67, "Si#2–B#3": -0.53, "Si#2–B#4": -0.53, "Si#2–B#5": -0.53}, "direction_of_Si#2's_move": "1° from a ⟨111⟩ direction", "isotopes_in_r²SCAN": [{"change": "¹³C in place of ¹²C at C#1", "wavenumber_cm⁻¹": 381, "shift_cm⁻¹": -2.2}, {"change": "³⁰Si in place of ²⁸Si at Si#2", "wavenumber_cm⁻¹": 377, "shift_cm⁻¹": -6.3}]}], "light_atoms_in_r²SCAN": [{"atom": "C#1", "neighbours_Å": {"B#3": 1.724, "B#4": 1.724, "B#5": 1.724, "Si#2": 1.895}, "principal_axes": [{"axis": "-0.58 -0.58 0.58", "force_constant_eV/Å²": 22.2, "own_wavenumber_cm⁻¹": 709, "quartiles_cm⁻¹": [580, 800, 800]}, {"axis": "-0.01 0.71 0.70", "force_constant_eV/Å²": 17.4, "own_wavenumber_cm⁻¹": 627, "quartiles_cm⁻¹": [420, 730, 750]}, {"axis": "-0.82 0.40 -0.42", "force_constant_eV/Å²": 17.3, "own_wavenumber_cm⁻¹": 627, "quartiles_cm⁻¹": [420, 730, 750]}]}, {"atom": "Si#2", "neighbours_Å": {"C#1": 1.895, "As#8": 2.33, "As#7": 2.33, "As#6": 2.33, "B#3": 2.882, "B#4": 2.882, "B#5": 2.882}, "principal_axes": [{"axis": "-0.58 -0.58 0.58", "force_constant_eV/Å²": 21.3, "own_wavenumber_cm⁻¹": 455, "quartiles_cm⁻¹": [380, 380, 580]}, {"axis": "-0.78 0.17 -0.61", "force_constant_eV/Å²": 17.7, "own_wavenumber_cm⁻¹": 415, "quartiles_cm⁻¹": [420, 460, 460]}, {"axis": "-0.25 0.80 0.55", "force_constant_eV/Å²": 17.7, "own_wavenumber_cm⁻¹": 415, "quartiles_cm⁻¹": [420, 460, 460]}]}], "bonds_by_method_with_64_sites_and_one_k_point_Å": {"mean from C#1 to B#3, B#4 and B#5": {"r²SCAN": 1.718, "HSE06": 1.715, "PBEsol": 1.706, "RPBE": 1.709}, "Si#2–C#1": {"r²SCAN": 1.906, "HSE06": 1.907, "PBEsol": 1.914, "RPBE": 1.91}}, "host_crystal": {"primitive_cell_Å": ["2.3922 -2.3922 0.0000", "-2.3922 0.0000 -2.3922", "2.3922 2.3922 0.0000"], "supercell_matrices": {"64 sites": [[-2, 0, 2], [-2, 0, -2], [-2, -4, -2]]}}, "run_times": ["r²SCAN relaxation, force constants and local modes, in VASP, in the small cell, on a 2×2×2 k-mesh (64 atoms): 3,269 s on 32 vCPUs (AMD EPYC).", "r²SCAN relaxation and displacements, in VASP, in the small cell (64 atoms): 263 s on 16 vCPUs (AMD EPYC).", "HSE06 relaxation and displacements, in VASP, in the small cell (64 atoms): 422 s on 32 vCPUs (AMD EPYC).", "PBEsol relaxation and displacements, in VASP, in the small cell (64 atoms): 80 s on 16 vCPUs (AMD EPYC).", "RPBE relaxation and displacements, in VASP, in the small cell (64 atoms): 210 s on 16 vCPUs (AMD EPYC).", "r²SCAN single point at another spin, in VASP, in the small cell (64 atoms): 56 s on 16 vCPUs (AMD EPYC)."]}